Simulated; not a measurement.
{"reaction": "Ru(CH3)Cp(CO) + CH3CH2I → Ru(C2H5)(CH3)CpI(CO)", "what": "Oxidative addition in the gas: the metal inserts into the C–I bond of CH3CH2I.", "abbreviations": {"Cp": "cyclopentadienyl, C5H5"}, "about": "One reaction of two uncharged molecules in the gas. The first is a precursor for atomic layer or chemical vapour deposition, a fragment of one or the product of its earlier exchanges, and the other a co-reactant, etchant, by-product or radical that it may meet. Such reactions run where doses overlap, and are only analogues of those on a surface. The reaction was listed by rule, so the same pair may react faster in another way, and its molecules may never have been made. Each is taken as a monomer, though some, such as BH3 and many of Al's, dimerise. Formulas show which atoms are joined, and no multiple bonds.", "method": {"program": "PySCF 2.15.1, in Gaussian basis sets with density fitting. Elements beyond Kr have scalar-relativistic core potentials, and lighter ones no relativity.", "search": "The learned potential OrbMol-v2 searched each molecule's shapes, conformers and spins. It sought the path from random guesses with the bonds half made, and by drawing the free molecules together, and followed each saddle down on both sides. Isomers of one complex are taken to interconvert freely.", "structures": "The lowest few forms of each molecule and the lowest path's saddles were relaxed in ωB97X-D3(BJ), in def2-TZVP with def2-SVP on C and H. So were that path's intermediates, and the reactants' complex and the deepest one where the potential binds them by over 34 kJ/mol, in one whole spin. That functional also gave the harmonic vibrations (by finite differences), the dipoles, the Mayer bond orders and the Hirshfeld charges, whose free atoms are spherical, spin-restricted Hartree–Fock ones.", "energies": "Single points on those structures in def2-TZVPD, with no counterpoise correction. ωB97M-V is the main method, and each molecule has the spin that is lowest in it. Open shells are unrestricted, and so is a singlet saddle, pair's complex or molecule with a partly filled d shell, where ωB97X-D3(BJ) finds that lower. Those states were tested for stability only in that functional, from which the others start. The d⁰ molecules of Cr, Ru and Os were tested too, unless a doubt says otherwise, but are taken as open shells only where all four functionals prefer that by 8 kJ/mol or more, since exact exchange favours it. Other singlet molecules are restricted and untested. r²SCAN has no exact exchange, and usually puts barriers too low. Spin–orbit coupling is left out, but for the levels of free O, OH and halogen atoms, which are from separate first-order PBE0 runs in our DFT code.", "thermal_terms": "Ideal gases at 1 bar, of rigid rotors with unscaled harmonic vibrations, each in one conformer. The entropy of modes under about 100 cm⁻¹ is damped by Grimme's formula. All the methods share these terms.", "rates": "Transition-state theory from the free reactants over each saddle, with Eckart's tunnelling. That is in series with their meeting, as hard spheres 5 Å across, and with the products' parting, by detailed balance with such a meeting (or for a single product, with its falling apart at kT/h). They're forward rates, in the limit of high pressure, with any complex in a steady state. An error of 10 kJ/mol changes one eightfold at 300 °C. The shared entropies' error can be tenfold too, and isn't in the spread."}, "known_errors": ["Against measurements on small molecules, ωB97M-V missed three of our five marks. Its reaction enthalpies are off by 7 kJ/mol on average (8%) in 27 cases with no transition metal, which passed, and by 20 (24%) in 14 with one, which missed. Its 16 rates of abstraction are off threefold on average, which passed. Its 12 other rates are off twentyfold, and their changes between like cases by 106%, which missed. The worst are its only two of transition metals: Ti(NMe2)4 with NH3 is ten million times too slow, for no known reason, and Fe(CO)4 with H2, which changes spin, 20,000 times too fast. Its 20 activation energies are off by 7 kJ/mol (42%), which missed. In that order CCSD(T), which lacks that Ti case, is off by 6%, 16%, elevenfold, eightfold and 21%. Four more cases have no calculated rate. Nearly all the rates are of silanes and germanes, and none is of Mo, W, Ru, Rh or Ir, nor of an exchange between centres, a silylation, an addition to an oxo or a transfer of O.", "In 47 random cases with a rate, most of them small, a separate search from other random starts gave one over ten times higher in 1 (2%), by 300,000 times, and over ten times lower in 2.", "DFT refines only the potential's lowest saddle for a stage, unless that fails. "], "molecules": {"Ru(CH3)Cp(CO)": {"spin": "singlet", "charges_e": ["Ru +0.32"], "dipole_D": 2.62, "symmetry_number": 1}, "CH3CH2I": {"spin": "singlet", "reacting_bonds": ["C–I 2.13 Å, order 1.03"], "charges_e": ["C -0.08"], "dipole_D": 1.91, "symmetry_number": 1}, "Ru(C2H5)(CH3)CpI(CO)": {"spin": "singlet", "reacting_bonds": ["Ru–C 2.19 Å, order 0.83", "Ru–I 2.67 Å, order 0.89"], "charges_e": ["Ru +0.38"], "dipole_D": 5.78, "symmetry_number": 1}}, "the_parted_bond_in_the_product": "C–I 3.10 Å, order 0.03", "reaction_enthalpy_at_298_K_kJ_mol": {"ωB97M-V": -97.2, "PW6B95-D3(BJ)": -98.0, "PBE0-D3(BJ)": -101.6, "r²SCAN-D4": -108.5, "range": "11.3 kJ/mol, 11% of their mean size", "signs": "agree"}, "of_which_zero_point_kJ_mol": 14.0, "reaction_entropy_at_298_K_J_mol_K": -206.2, "ωB97M-V_reaction_free_energy_at_1_bar_kJ_mol": {"100 °C": -20.1, "200 °C": 0.5, "300 °C": 20.9, "400 °C": 41.2}, "paths": [{"whole_spin": "singlet", "tries": 176, "path": "The lowest found. A lower one may exist.", "stages": [{"saddle_between": "the reactants' complex and the product, by descents on the potential, whose saddle is like this one", "imaginary_mode_cm-1": "450i", "enthalpy_over_the_free_reactants_at_298_K_kJ_mol": {"ωB97M-V": 44.9, "PW6B95-D3(BJ)": 30.5, "PBE0-D3(BJ)": 28.3, "r²SCAN-D4": 17.0, "range": "27.9 kJ/mol, 92% of their mean size", "signs": "agree"}, "of_which_zero_point_kJ_mol": 6.0, "entropy_at_298_K_J_mol_K": -197.7, "parting": ["C–I 2.48 Å, order 0.62"], "forming": ["Ru–C 2.71 Å, order 0.29", "Ru–I 2.69 Å, order 0.66"], "charge_on_the_first_reactants_atoms_e": -0.05, "structure_Å": "Ru 0.00 0.00 0.00; C 2.08 0.07 -0.41; H 2.40 1.13 -0.40; H 2.70 -0.46 0.32; H 2.29 -0.35 -1.41; C -1.98 1.05 -0.34; H -2.73 1.24 0.44; C -1.90 -0.10 -1.16; H -2.57 -0.96 -1.13; C -0.76 0.06 -2.03; H -0.44 -0.63 -2.81; C -0.21 1.36 -1.78; H 0.67 1.78 -2.27; C -0.92 1.95 -0.72; H -0.71 2.92 -0.27; C 0.37 -1.79 0.25; O 0.61 -2.91 0.37; C -0.72 -1.47 3.41; H -0.27 -1.01 4.30; H -1.60 -2.06 3.71; H 0.01 -2.16 2.97; C -1.17 -0.44 2.41; H -1.73 -0.89 1.58; H -1.74 0.40 2.83; I 0.82 1.03 2.35"}], "lowest_complexes_found": [{"what": "the reactants' complex", "enthalpy_over_the_free_reactants_at_298_K_kJ_mol": {"ωB97M-V": -89.8, "PW6B95-D3(BJ)": -88.7, "PBE0-D3(BJ)": -96.7, "r²SCAN-D4": -91.5, "range": "8.0 kJ/mol, 9% of their mean size", "signs": "agree"}, "entropy_at_298_K_J_mol_K": -181.2, "parting": ["C–I 2.13 Å, order 0.99"], "forming": ["Ru–C 3.77 Å, order 0.00", "Ru–I 2.59 Å, order 0.67"], "charge_on_the_first_reactants_atoms_e": -0.2}]}], "rates": {"°C": [100, 200, 300, 400], "log10_rate_constant_cm3_per_molecule_and_s": {"ωB97M-V": [-23.0, -21.6, -20.6, -19.8], "PW6B95-D3(BJ)": [-21.0, -20.0, -19.2, -18.7], "PBE0-D3(BJ)": [-20.7, -19.7, -19.0, -18.5], "r²SCAN-D4": [-19.1, -18.5, -18.0, -17.7], "range": [3.9, 3.1, 2.6, 2.1]}, "ωB97M-V_log10_chance_per_collision": [-13.4, -12.0, -11.0, -10.3], "ωB97M-V_limited_at_300_°C_by": "a saddle", "ωB97M-V_tunnelling_factor_at_the_highest_saddle": [1.1, 1.1, 1.1, 1.0]}, "doubts": ["A single product has to lose its energy in collisions, so at a reactor's low pressure the rate can be far lower, or the product may fall apart in another way.", "Only side-on paths were sought, and none by attack on the carbon's back or by radicals."], "run_times": ["search over shapes, conformers and spins, with the learned potential OrbMol-v2, 2 runs (8 to 17 atoms): 19 to 99 s each on 4 vCPUs (AMD EPYC).", "ωB97X-D3(BJ) relaxations and vibrations, and single points in four functionals, in PySCF (17 atoms): 2,009 s on 8 vCPUs (AMD EPYC).", "ωB97X-D3(BJ) relaxations and vibrations, and single points in four functionals, in PySCF (8 atoms): 100 s on 4 vCPUs (AMD EPYC).", "search over shapes, conformers and spins, with the learned potential OrbMol-v2 (25 atoms): 116 s on 16 vCPUs (Intel Xeon).", "ωB97X-D3(BJ) relaxations and vibrations, and single points in four functionals, in PySCF (25 atoms): 2,715 s on 16 vCPUs (AMD EPYC).", "search for a reaction's path, with the learned potential OrbMol-v2, 2 runs (25 atoms): 1,126 to 1,344 s each on 16 vCPUs (AMD EPYC).", "ωB97X-D3(BJ) saddle search and vibrations, and single points in four functionals, in PySCF (25 atoms): 3,259 s on 16 vCPUs (AMD EPYC).", "ωB97X-D3(BJ) relaxation of a complex, its vibrations, and single points in four functionals, in PySCF (25 atoms): 2,219 s on 16 vCPUs (AMD EPYC)."]}